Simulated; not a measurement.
{"series": "Grain boundaries in C (diamond): the misorientation of the (114) twin, on other planes through [1-10]", "what_changes": "the plane's inclination to (114)", "about": "These values are gathered from the members' own records, and the series may have further members that aren't given here. A pair of members is compared in the methods that have both. The methods disagree on it if two put it in opposite orders, each by more than any stated margin, and it's otherwise too close to tell if one is within that margin. Signs are counted likewise. A percentage is null where the mean size is within the margin. Agreement between methods doesn't show that they're right.", "quantities": [{"quantity": "the boundary's energy, in J/m²", "methods_and_checks": ["DFT at 0 K in the DFT code, on the lowest form that a search with potentials found, but for any that was set aside. r²SCAN relaxed it, and HSE06 and PBEsol are single points, scaled to their own bulk volumes. The parted faces keep the boundary's repeat, with no larger reconstruction, and may keep part of the boundary. A larger repeat or a further search may find a weaker cut. Our energies of semiconductors' boundaries have no lab check, as we found no usable measurement in Si or Ge."], "members": [{"member": "0°, Σ9 (114)[1-10] symmetric tilt boundary", "note": "Few or none of the search's random starts led straight to this form, so a lower one may well exist.", "r²SCAN": 2.494, "HSE06": 2.504, "PBEsol": 2.365}, {"member": "35.3°, Σ9 (111)/(-1-15)[1-10] asymmetric tilt boundary", "r²SCAN": 3.309, "HSE06": 3.506, "PBEsol": 3.354}, {"member": "64.8°, Σ9 (771)/(-5-57)[1-10] asymmetric tilt boundary", "note": "Few or none of the search's random starts led straight to this form, so a lower one may well exist.", "r²SCAN": 2.904, "HSE06": 2.982, "PBEsol": 2.778}, {"member": "90.0°, Σ9 (221)[1-10] symmetric tilt boundary", "note": "On average its cut runs about 2 Å to one side of the boundary's plane, so one face may keep most or all of the boundary.", "r²SCAN": 1.298, "HSE06": 1.298, "PBEsol": 1.235}], "agreement": {"margin": 0.02, "all methods": {"on_each_member's_sign": {"agree": 4, "disagree": 0}, "on_each_pair's_order": {"agree": 6, "disagree": 0}}, "HSE06 against r²SCAN": {"on_each_member's_sign": {"agree": 4, "disagree": 0}, "on_each_pair's_order": {"agree": 6, "disagree": 0}, "mean_difference": 0.0712, "mean_absolute_difference_as_percent_of_the_mean_size": 2.8, "mean_absolute_difference_in_changes_between_members_as_percent_of_their_mean_size": 10.2}, "PBEsol against r²SCAN": {"on_each_member's_sign": {"agree": 4, "disagree": 0}, "on_each_pair's_order": {"agree": 6, "disagree": 0}, "mean_difference": -0.0682, "mean_absolute_difference_as_percent_of_the_mean_size": 3.6, "mean_absolute_difference_in_changes_between_members_as_percent_of_their_mean_size": 9.1}}}, {"quantity": "the work of separation, in J/m²", "methods_and_checks": ["DFT at 0 K in the DFT code, on the lowest form that a search with potentials found, but for any that was set aside. r²SCAN relaxed it, and HSE06 and PBEsol are single points, scaled to their own bulk volumes. The parted faces keep the boundary's repeat, with no larger reconstruction, and may keep part of the boundary. A larger repeat or a further search may find a weaker cut. Our energies of semiconductors' boundaries have no lab check, as we found no usable measurement in Si or Ge."], "members": [{"member": "0°, Σ9 (114)[1-10] symmetric tilt boundary", "note": "Few or none of the search's random starts led straight to this form, so a lower one may well exist.", "r²SCAN": 6.99, "HSE06": 7.82, "PBEsol": 7.63}, {"member": "35.3°, Σ9 (111)/(-1-15)[1-10] asymmetric tilt boundary", "r²SCAN": 7.35, "HSE06": 7.91, "PBEsol": 7.57}, {"member": "64.8°, Σ9 (771)/(-5-57)[1-10] asymmetric tilt boundary", "note": "Few or none of the search's random starts led straight to this form, so a lower one may well exist.", "r²SCAN": 6.99, "HSE06": 7.6, "PBEsol": 7.61}, {"member": "90.0°, Σ9 (221)[1-10] symmetric tilt boundary", "note": "On average its cut runs about 2 Å to one side of the boundary's plane, so one face may keep most or all of the boundary.", "r²SCAN": 7.58, "HSE06": 8.76, "PBEsol": 8.65}], "agreement": {"margin": 0.04, "all methods": {"on_each_member's_sign": {"agree": 4, "disagree": 0}, "on_each_pair's_order": {"agree": 3, "disagree": 1, "too_close_to_tell": 2}}, "HSE06 against r²SCAN": {"on_each_member's_sign": {"agree": 4, "disagree": 0}, "on_each_pair's_order": {"agree": 5, "disagree": 0, "too_close_to_tell": 1}, "mean_difference": 0.795, "mean_absolute_difference_as_percent_of_the_mean_size": 11.0, "mean_absolute_difference_in_changes_between_members_as_percent_of_their_mean_size": 97.7}, "PBEsol against r²SCAN": {"on_each_member's_sign": {"agree": 4, "disagree": 0}, "on_each_pair's_order": {"agree": 3, "disagree": 1, "too_close_to_tell": 2}, "mean_difference": 0.638, "mean_absolute_difference_as_percent_of_the_mean_size": 8.8, "mean_absolute_difference_in_changes_between_members_as_percent_of_their_mean_size": 120.7}}}, {"quantity": "the excess volume, in Å³/Å²", "methods_and_checks": ["DFT at 0 K in the DFT code, on the lowest form that a search with potentials found, but for any that was set aside. r²SCAN relaxed it, and HSE06 and PBEsol are single points, scaled to their own bulk volumes. The parted faces keep the boundary's repeat, with no larger reconstruction, and may keep part of the boundary. A larger repeat or a further search may find a weaker cut. Our energies of semiconductors' boundaries have no lab check, as we found no usable measurement in Si or Ge."], "members": [{"member": "0°, Σ9 (114)[1-10] symmetric tilt boundary", "note": "Few or none of the search's random starts led straight to this form, so a lower one may well exist.", "r²SCAN": 0.3}, {"member": "35.3°, Σ9 (111)/(-1-15)[1-10] asymmetric tilt boundary", "r²SCAN": 0.29}, {"member": "64.8°, Σ9 (771)/(-5-57)[1-10] asymmetric tilt boundary", "note": "Few or none of the search's random starts led straight to this form, so a lower one may well exist.", "r²SCAN": 0.14}, {"member": "90.0°, Σ9 (221)[1-10] symmetric tilt boundary", "note": "On average its cut runs about 2 Å to one side of the boundary's plane, so one face may keep most or all of the boundary.", "r²SCAN": 0.07}]}]}